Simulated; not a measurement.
{"title": "Ordered monolayers of R–SO₃H (R = dodecyl) on bare α-Al₂O₃(1-102)", "method": "Plane-wave PAW DFT in VASP 6.6.1, at 0 K with no vibrations. rev-vdW-DF2 relaxed the structures, and r²SCAN+rVV10, optB88-vdW and BEEF-vdW are single points on those. The three vdW-DFs use VASP's recommended PAW datasets at 500 eV, and r²SCAN+rVV10 harder ones at 600 eV. The single points have real-space projectors, a dipole correction and on a metal a finer mesh of k-points than the relaxations. Smearing is Gaussian, of 0.15 eV on a metal and otherwise 0.03, and energies are extrapolated to none. At each density, rigid molecules with extended chains were packed from random starts, the learned potential PET-MAD-S with D3 relaxed and varied the best of those, and DFT relaxed the lowest few. The free molecule is the lowest of up to four conformers, with its chain extended. A second search on the potential began from the lowest arrangements of the heads and their protons that it had found with ethyl tails. Where a layer seemed to lie too high it had a further start, which was built from a like layer with another tail or on a like face, or came from a longer search on the potential.", "known_errors": "This kind of calculation missed our marks against measured monolayers, each of which was compared at its measured density, or else at the one with the lowest energy per molecule. For 33 layers the change of work function was off by 0.5 to 0.6 eV (69 to 87%, by the functional), mostly too negative, which is about as poor as guessing one value. Only 8 of those were measured from a clean face, and there rev-vdW-DF2 was off by 0.4 eV (56%). The tilts of 22 were off by 23° (109%), mostly too large. The thicknesses of 13 were off by 18%, and the densities of 18 by 19%, both mostly too small. The energies are unchecked. A second, harder search of 55 random layers found a packing over 0.1 eV lower for 3 of them, by up to 0.3 eV (16%). It moved their changes of work function, which depend strongly on the packing, by about 0.14 eV (12%) on average, and by up to 1.6 eV. Finer k-points moved 16 layers' energies by at most 0.02 eV (0.3% on average). The layer is a perfect crystal with at most three molecules in its cell, on a flat face. So small a cell can space the heads unevenly, which overstates a layer's crowding. A real layer has disordered chains, domains and pinholes, and may rebuild the face, as thiolates do on Cu, Ag and Au by binding adatoms. The search started from the stated form of the head, with acidic protons free to move, so another form may be lower. No barrier to forming the layer, or to its falling apart, was calculated. The energies leave out the entropy that a gas loses on binding, and any solvent, so they don't by themselves say which density forms. ", "face": {"name": "bare α-Al₂O₃(1-102)", "made": "The slab was cut from the bulk crystal, with 3 layers of five planes, of which the lowest is held. Its back is bare and relaxed. It keeps the lattice constants of r²SCAN+rVV10, and was relaxed again in each layer's own cell."}, "molecule": {"formula": "C₁₂H₂₆O₃S", "smiles": "OS(=O)(=O)CCCCCCCCCCCC", "R": "dodecyl"}, "equation": "R–SO₃H → RSO₃* + H*", "notation": "* marks what is on the face, and a negative energy is downhill from the clean face and the gas. The H* is on one of the face's anions. A tilt is from the face's normal, and the thickness runs from the clean face's highest atom to each molecule's highest, both other than H, and is averaged over the cell's molecules. The change of work function is that of the vacuum level over the face, against that under the slab. It leaves out band bending.", "layers": [{"molecules_per_nm²": 4.11, "area_per_molecule_Å²": 24.3, "molecules_in_the_cell": 1, "k_points": "4×3", "energy_of_the_equation_per_molecule_eV": {"rev-vdW-DF2": -4.3, "r²SCAN+rVV10": -4.64, "optB88-vdW": -4.88, "BEEF-vdW": -3.76}, "energy_per_area_in_rev-vdW-DF2_eV_per_nm²": -17.7, "change_of_work_function_eV": {"rev-vdW-DF2": -1.05, "r²SCAN+rVV10": -1.0, "optB88-vdW": -1.05, "BEEF-vdW": -0.95}, "tilt_of_each_tail_degrees": [41], "thickness_Å": 13.9, "gauche_bonds_within_the_cell's_tails": 0, "each_molecule's_bonds_to_the_face_Å": ["O–Al 1.90, O–Al 1.91"], "packings_relaxed_with_the_potential": 236, "DFT's_other_packings_above_it_eV_per_molecule": [0.05, 0.08, 0.13]}, {"molecules_per_nm²": 2.74, "area_per_molecule_Å²": 36.5, "molecules_in_the_cell": 2, "k_points": "2×3", "energy_of_the_equation_per_molecule_eV": {"rev-vdW-DF2": -4.17, "r²SCAN+rVV10": -4.48, "optB88-vdW": -4.73, "BEEF-vdW": -3.69}, "energy_per_area_in_rev-vdW-DF2_eV_per_nm²": -11.4, "change_of_work_function_eV": {"rev-vdW-DF2": -0.73, "r²SCAN+rVV10": -0.69, "optB88-vdW": -0.73, "BEEF-vdW": -0.66}, "tilt_of_each_tail_degrees": [61, 62], "thickness_Å": 9.9, "gauche_bonds_within_the_cell's_tails": 0, "each_molecule's_bonds_to_the_face_Å": ["O–Al 1.89, O–Al 1.95", "O–Al 1.92, O–Al 1.94"], "packings_relaxed_with_the_potential": 476, "DFT's_other_packings_above_it_eV_per_molecule": [0.0, 0.05]}], "between_the_densities": {"molecules_per_nm²_with_the_lowest_energy_per_molecule": {"rev-vdW-DF2": 4.11, "r²SCAN+rVV10": 4.11, "optB88-vdW": 4.11, "BEEF-vdW": 4.11}, "one_density_is_within_0.05_eV_of_the_lowest_in_every_method": true, "energy_of_each_added_molecule_eV": {"from 2.74 to 4.11 per nm²": {"rev-vdW-DF2": -4.6, "r²SCAN+rVV10": -5.0, "optB88-vdW": -5.2, "BEEF-vdW": -3.9}}, "note": "An added molecule's energy is a small difference between two layers, which magnifies their errors several times."}, "structure_of_one_layer": {"molecules_per_nm²": 4.11, "cell_Å": [[4.185, -2.254, 0.0], [2.429, 4.509, 0.0], [0.0, 0.0, 48.0]], "atoms_Å": ["O 1.94 0.21 1.00 held", "O 2.41 2.87 1.00 held", "Al 1.07 1.70 1.41 held", "Al 4.14 2.96 1.41 held", "O 4.37 1.15 1.92 held", "O 3.61 -1.35 1.92 held", "Al 2.88 0.31 2.69 held", "Al 6.16 1.46 2.69 held", "O 1.77 1.75 3.13 held", "O 3.79 3.58 3.13 held", "O 5.49 1.72 4.43", "O 3.47 -0.11 4.43", "Al 4.41 3.18 4.82", "Al 5.29 -0.20 4.82", "O 1.23 0.35 5.55", "O 2.91 2.35 5.54", "Al 2.17 4.02 6.26", "Al 3.03 0.64 6.26", "O 2.84 -1.29 6.63", "O 4.85 0.54 6.60", "O 2.39 0.93 7.96", "O 2.75 3.57 7.98", "Al 5.46 0.11 8.29", "Al 2.15 -1.04 8.37", "O 4.75 1.75 9.15", "O 4.01 -0.73 9.07", "Al 3.20 0.84 9.81", "Al 2.41 4.34 9.80", "O 2.24 2.42 10.21", "O 1.74 -0.25 10.03", "O 3.77 0.54 11.61", "S 3.87 -0.71 12.43", "O 5.10 -0.67 13.20", "O 3.74 -1.94 11.58", "C 2.48 -0.83 13.53", "C 2.66 -2.00 14.50", "C 1.43 -2.15 15.40", "C 1.59 -3.31 16.39", "C 0.38 -3.49 17.31", "C 0.55 -4.66 18.28", "C -0.64 -4.85 19.23", "C -0.46 -6.03 20.18", "C -1.62 -6.22 21.15", "C -1.43 -7.40 22.10", "C -2.57 -7.58 23.10", "C -2.35 -8.76 24.05", "H 2.42 0.14 14.04", "H 1.60 -0.94 12.87", "H 3.56 -1.84 15.11", "H 2.81 -2.93 13.93", "H 0.53 -2.30 14.78", "H 1.26 -1.21 15.96", "H 1.77 -4.24 15.82", "H 2.50 -3.15 17.00", "H -0.53 -3.64 16.70", "H 0.21 -2.56 17.89", "H 1.47 -4.52 18.87", "H 0.71 -5.60 17.70", "H -1.56 -4.99 18.64", "H -0.79 -3.92 19.81", "H -0.32 -6.96 19.59", "H 0.48 -5.90 20.75", "H -2.56 -6.35 20.58", "H -1.75 -5.29 21.75", "H -1.31 -8.33 21.51", "H -0.47 -7.28 22.66", "H -2.69 -6.65 23.69", "H -3.52 -7.70 22.55", "H -1.45 -8.62 24.66", "H -3.21 -8.90 24.73", "H -2.23 -9.70 23.48", "H 1.70 2.30 11.01"]}, "run_times": ["rev-vdW-DF2 relaxation of a molecule in VASP, with the learned potential PET-MAD-S choosing the steps, 3 runs (42 atoms): 428 to 532 s each on 32 vCPUs (AMD EPYC, Intel Xeon).", "single points of a molecule in VASP, in rev-vdW-DF2, optB88-vdW, BEEF-vdW (42 atoms): 502 s on 32 vCPUs (AMD EPYC).", "single points of a molecule in VASP, in r²SCAN+rVV10 (42 atoms): 347 s on 32 vCPUs (AMD EPYC).", "search over packings with the learned potential PET-MAD-S and D3, 6 runs (42 to 72 atoms): 152 to 652 s each on 16 vCPUs (AMD EPYC, Intel Xeon).", "rev-vdW-DF2 relaxation in VASP, with the learned potential PET-MAD-S choosing the steps, 10 runs (72 to 174 atoms): 187 to 1,104 s each on 32 vCPUs (AMD EPYC, Intel Xeon).", "rev-vdW-DF2 relaxation in VASP, with the learned potential PET-MAD-S choosing the steps, 2 runs (30 atoms): 349 to 429 s each on 16 vCPUs (AMD EPYC, Intel Xeon).", "single points in VASP, in rev-vdW-DF2, optB88-vdW, BEEF-vdW, 3 runs (72 to 174 atoms): 458 to 1,263 s each on 32 vCPUs (AMD EPYC, Intel Xeon).", "single points in VASP, in r²SCAN+rVV10, 4 runs (30 to 174 atoms): 484 to 2,393 s each on 32 vCPUs (AMD EPYC, Intel Xeon).", "single points in VASP, in rev-vdW-DF2, with spin, 2 runs (72 to 174 atoms): 319 to 7,376 s each on 32 vCPUs (AMD EPYC).", "single points in VASP, in rev-vdW-DF2, optB88-vdW, BEEF-vdW (30 atoms): 411 s on 16 vCPUs (AMD EPYC).", "search over packings with the learned potential PET-MAD-S and D3, 6 runs (114 to 174 atoms): 772 to 2,292 s each on 32 vCPUs (AMD EPYC, Intel Xeon)."]}